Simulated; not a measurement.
{"material": "P6/mmm YCu₅(0001) on P4₂/mnm FeGa₃(111)", "family": "metals on semiconductors and insulators", "design": {"substrate": "FeGa3", "film": "YCu5", "fit": 1}, "method": "One abrupt interface between two stoichiometric slabs in vacuum, at 0 K, with the film strained to the substrate. Indices are on the axes of each space group's standard setting. Each crystal was relaxed beforehand in r²SCAN+rVV10 in VASP. The learned potential PET-MAD ranked its faces and endings, and with D3 chose the arrangement, and but for magnetic metals and some other magnets set the film's thinning and inner displacements and each slab's far face, which DFT holds as they are. r²SCAN+rVV10 in our DFT code (PAW, 480 eV, dipole correction) relaxed up to 6 Å on each side of the interface, and the same atoms of each slab alone, for up to three pairs of endings. The values are those of the pair with the highest work of separation less the cost of its two cuts, which is the potential's less what the bare slabs gain in DFT. Band edges are those of the unstrained bulk crystals in HSE06, plus any spin–orbit shift from r²SCAN in VASP, lined up by the atoms' potentials in each slab's middle, and followed to the interface along any field there.", "check_against_measurements": {"summary": "The barriers were compared with published measurements on 249 pairs, whatever face was measured and with a pair's two barriers related by its measured gap, and were 0.45 eV off for electrons and 0.53 for holes (root mean square), with the largest misses on wide gaps. Their differences between two substrates under one metal beat predicting none, though for electrons only narrowly without the gaps of over 5 eV, but those between two metals on one substrate didn't: they were 0.44 eV off against 0.38, though 70% of those measured at 0.2 eV or more had the right sign. The works were compared with those of 62 pairs, mostly from liquid drops on ceramics or glass and then raised by 28% (the median by which the solid metals' calculated surface energies exceed their liquids' measured surface tensions), and were 0.76 J/m² too high on average, most of all on nitrides, SiC and diamond, and their differences were worse than predicting none (1.04 against 0.54 J/m²). The dipole is unchecked. Where two metals' barriers were calculated to differ by 0.65 eV or more, the measured difference was typically a third of that, so a ranking of metals is the calculation's, and may not hold in real contacts. The 25 electron barriers that were calculated at 0.6 eV or less, with 1.5 eV or more for holes, were 0.5 eV too low on average. About a fifth of the library was added after this comparison: most of its magnets, ordered alloys and semimetals, every crystal of over 24 atoms, and those with Pr, Nd or a noble gas. Eleven electron barriers with those metals, seven of them Cr's, were then 0.77 eV off, or 0.43 without Cr on BN, which was 2.2 eV too low. Three more were stopped unfinished.", "properties": {"electron barrier": {"bar": "missed, with an error in a change of substrate of 0.63 eV, against a bar of 0.40 and 1.31 for predicting no change", "least_change_taken_as_resolved": "0.65 eV"}, "hole barrier": {"bar": "missed, with an error in a change of substrate of 0.80 eV, against a bar of 0.40 and 1.71 for predicting no change", "least_change_taken_as_resolved": "0.8 eV"}}, "failed": {"a barrier's change between two metals on one substrate": "an error of 0.44 eV, against a bar of 0.40 and 0.38 for predicting no change", "work of separation": "an error in a change of 1.04 J/m², against a bar of 0.45 and 0.54 for predicting no change"}}, "known_limit": "Against measurements of liquid metals on crystals with a gap, this method's works of separation did worse than predicting no change. They are those of ideal, clean faces, and can be many times the measured ones, above all on diamond, SiC and nitrides.", "warnings": ["Nothing tests how far the two crystals would react in time, or whether this interface could be grown. Other faces, endings or oxygen contents can give very different values."], "caution": "Some of these results are doubtful; see the notes after them.", "substrate": {"formula": "FeGa3", "space_group": "P4_2/mnm", "lattice_lengths_A": [6.168, 6.168, 6.461], "face": "(111)", "cells_in_the_ending": 1, "outer_planes_before_relaxing": "Ga₂, FeGa₂ at 1.1 Å, Fe₂Ga₃ at 1.9 Å, Ga at 2.2 Å (the cut goes through a plane of Ga₃, and leaves it partly filled, with Ga₂)", "on_the_relaxed_bare_face": "each element's outermost atom lies at a depth of 0.0 Å for Ga and 1.1 Å for Fe", "hse06_gap_eV": 0.92, "r2scan_rvv10_gap_without_spin_orbit_coupling_eV": 0.58, "spin_orbit_coupling_included": true, "bare_ionisation_energy_eV": 4.65, "bare_electron_affinity_eV": 3.73}, "film": {"formula": "YCu5", "space_group": "P6/mmm", "lattice_lengths_A": [4.995, 4.995, 4.01], "face": "(0001)", "cells_in_the_ending": 1, "outer_planes_before_relaxing": "Cu₃, YCu₂ at 2.0 Å", "on_the_relaxed_bare_face": "each element's outermost atom lies at a depth of 0.0 Å for Cu and 1.8 Å for Y", "note": "The lattice lengths are the unstrained crystal's, and the bare levels the strained film's.", "bare_work_function_eV": 4.58}, "fit": "3 cells of YCu₅(0001) on 1 of FeGa₃(111), with [01-10] along [1-10], in 68.0 Å² and 166 atoms; the film is strained by +4.0% and +0.8% in the plane and −1.7% along its normal", "values": {"electron_barrier_eV": 0.33, "hole_barrier_eV": 0.59, "work_of_separation_J_per_m2": 2.96, "shortest_distance_across_A": 2.38, "interface_dipole_eV": 0.53}, "standard_errors": {}, "definitions": {"electron_barrier_eV": "The substrate's conduction edge less the Fermi level.", "hole_barrier_eV": "The Fermi level less the substrate's valence edge.", "work_of_separation_J_per_m2": "The energy to part the interface into two relaxed slabs, with the film still strained.", "shortest_distance_across_A": "The shortest distance between an atom of the substrate and one of the film.", "interface_dipole_eV": "How far joining raises the film's levels against the substrate's, from where a common vacuum level puts them."}, "search": ["the learned potential PET-MAD, with D3's dispersion, relaxed 32 placings of 4 pairs of endings, and has a work of separation of 3.20 J/m² for this one", "FeGa₃ ends, before relaxing and in one cell of its face, in Ga₂, FeGa₂ at 1.1 Å, Fe₂Ga₃ at 1.9 Å, Ga at 2.2 Å (the cut goes through a plane of Ga₃, and leaves it partly filled, with Ga₂)", "YCu₅ ends, before relaxing and in one cell of its face, in Cu₃, YCu₂ at 2.0 Å"], "other_endings": ["in the same DFT with FeGa₃ ending in Ga₂, FeGa₂ at 0.9 Å, Fe₂Ga₃ at 1.8 Å, Ga at 2.1 Å (the cut goes through a plane of Ga₄, and leaves it partly filled, with Ga₂), which ranks 0.19 J/m² behind: electron barrier 0.50 eV, hole barrier 0.42 eV, dipole +0.13 eV and work of separation 2.71 J/m², with a bare ionisation energy of 4.88 eV for FeGa₃ and Cu–Ga nearest across (its joined cell's furthest atom, of Ga, moved 2.32 Å; less sure, for states deep in a bare slab's gap and a rearranged joined cell)", "in the same DFT with FeGa₃ ending in Ga₂, FeGa₂ at 0.9 Å, Fe₂Ga₃ at 1.8 Å, Ga at 2.1 Å (the cut goes through a plane of Ga₄, and leaves it partly filled, with Ga₂) and YCu₅ ending in YCu₂, Cu₃ at 2.0 Å, which ranks 0.29 J/m² behind: electron barrier 0.25 eV, hole barrier 0.67 eV, dipole −0.07 eV and work of separation 2.60 J/m², with a bare ionisation energy of 4.88 eV for FeGa₃, a bare work function of 4.14 eV for YCu₅ and Cu–Ga nearest across (its joined cell's furthest atom, of Ga, moved 2.28 Å; less sure, for states deep in a bare slab's gap and a rearranged joined cell)"], "bonding": "shortest distance across 2.38 Å (Cu–Ga, the film's atom first); contacts within 1.17 times their covalent radii and 0.7 Å of both atoms' shortest: Cu–Ga 35.3 per nm² at 2.38–2.84 Å, Cu–Fe 8.8 per nm² at 2.74–2.92 Å, Y–Ga 2.9 per nm² at 2.83–2.98 Å, Y–Fe 1.5 per nm² at 3.42 Å", "structure": {"cell_A": [[8.722, 0.0, 0.0], [4.361, 7.795, 0.0], [0.0, 0.0, 50.4]], "symbols": "Ga Ga Ga Ga Fe Ga Fe Fe Ga Ga Ga Fe Ga Ga Ga Ga Ga Ga Ga Ga Fe Ga Fe Fe Ga Ga Ga Fe Ga Ga Ga Ga Ga Ga Ga Ga Fe Ga Fe Fe Ga Ga Ga Fe Ga Ga Ga Ga Ga Ga Ga Ga Fe Ga Fe Fe Ga Ga Ga Fe Ga Ga Ga Ga Ga Ga Ga Ga Fe Ga Fe Fe Ga Ga Ga Fe Ga Ga Ga Ga Ga Ga Ga Ga Fe Ga Fe Fe Ga Ga Ga Fe Ga Ga Ga Ga Ga Ga Ga Ga Fe Ga Fe Fe Ga Ga Ga Fe Ga Ga Ga Ga Y Cu Cu Cu Cu Cu Y Cu Cu Cu Cu Cu Y Cu Cu Cu Cu Cu Y Cu Cu Cu Cu Cu Y Cu Cu Cu Cu Cu Y Cu Cu Cu Cu Cu Y Cu Cu Cu Cu Cu Y Cu Cu Cu Cu Cu Y Cu Cu Cu Cu Cu", "substrate_atoms": 112, "positions_from_the_learned_potential_A": [[8.53, 4.04, 7.25], [11.07, 5.72, 7.54], [5.71, 2.81, 8.36], [2.98, 2.74, 8.29], [4.35, 0.86, 8.48], [8.56, 6.33, 8.89], [10.09, 4.2, 9.11], [7.41, 4.17, 9.21], [6.66, 0.27, 8.71], [2.05, 0.23, 8.75], [8.73, 2.11, 9.34], [4.35, 7.6, 9.79], [11.73, 5.59, 10.12], [5.72, 5.62, 9.86], [4.37, 1.19, 10.74], [6.57, 2.95, 10.98], [2.19, 2.96, 10.93], [8.77, 4.74, 11.1], [1.37, 0.35, 11.69], [7.34, 0.35, 11.69], [4.36, 6.11, 12.04], [4.37, 3.78, 12.48], [5.72, 1.73, 12.74], [3.0, 1.73, 12.73], [6.54, 5.64, 12.69], [10.92, 5.65, 12.76], [8.72, 7.5, 12.99], [8.72, 5.17, 13.4], [7.37, 3.14, 13.68], [10.08, 3.14, 13.68], [4.36, 6.57, 14.36], [2.18, 0.51, 14.53], [6.54, 0.51, 14.53], [4.36, 2.24, 14.71], [10.08, 5.67, 15.39], [7.37, 5.67, 15.39], [8.72, 3.64, 15.67], [8.72, 1.31, 16.08], [5.73, 7.08, 16.34], [11.72, 7.08, 16.34], [2.18, 3.18, 16.34], [6.54, 3.18, 16.34], [4.36, 5.06, 16.61], [4.36, 2.73, 17.02], [3.01, 0.7, 17.29], [5.72, 0.7, 17.29], [8.72, 4.13, 17.98], [10.9, 5.86, 18.15], [6.54, 5.86, 18.15], [4.36, 7.59, 18.32], [5.72, 3.23, 19.0], [3.01, 3.23, 19.0], [4.36, 1.2, 19.28], [8.72, 6.67, 19.69], [10.09, 4.64, 19.96], [7.36, 4.64, 19.96], [6.54, 0.74, 19.96], [2.18, 0.74, 19.96], [8.72, 2.62, 20.22], [8.72, 0.29, 20.63], [11.73, 6.05, 20.91], [5.72, 6.05, 20.91], [4.36, 1.69, 21.59], [6.54, 3.42, 21.76], [2.18, 3.42, 21.76], [8.72, 5.15, 21.94], [1.35, 0.79, 22.62], [7.37, 0.79, 22.62], [4.36, 6.56, 22.9], [4.36, 4.23, 23.3], [5.73, 2.2, 23.57], [2.99, 2.2, 23.57], [6.54, 6.1, 23.57], [10.9, 6.1, 23.57], [4.36, 0.18, 23.84], [8.72, 5.64, 24.25], [7.37, 3.61, 24.52], [10.08, 3.61, 24.52], [4.36, 7.05, 25.21], [2.18, 0.98, 25.38], [6.54, 0.98, 25.38], [4.36, 2.71, 25.55], [10.08, 6.15, 26.23], [7.37, 6.15, 26.23], [8.72, 4.12, 26.51], [8.72, 1.8, 26.97], [5.73, 7.58, 27.21], [11.71, 7.58, 27.21], [2.2, 3.65, 27.16], [6.52, 3.65, 27.15], [4.37, 5.52, 27.46], [4.36, 3.19, 27.88], [2.99, 1.18, 28.24], [5.74, 1.18, 28.25], [8.72, 4.47, 28.76], [10.85, 6.3, 28.91], [6.6, 6.31, 28.92], [8.72, 0.3, 29.26], [5.79, 3.68, 29.87], [2.92, 3.68, 29.87], [4.36, 1.78, 30.27], [8.73, 7.23, 30.36], [9.96, 5.1, 30.69], [7.48, 5.1, 30.69], [6.44, 1.2, 31.19], [2.29, 1.19, 31.19], [8.74, 2.92, 31.03], [8.73, 0.63, 31.68], [11.76, 6.38, 31.39], [5.68, 6.37, 31.39], [4.33, 3.37, 32.29], [8.72, 6.11, 32.6], [8.71, 1.03, 42.89], [11.65, 6.23, 43.15], [5.78, 1.03, 43.15], [4.35, 1.03, 41.17], [10.9, 4.93, 41.17], [10.9, 7.53, 41.17], [8.72, 1.03, 39.14], [11.63, 6.23, 39.2], [5.8, 1.04, 39.2], [4.35, 1.06, 37.25], [10.89, 4.92, 37.26], [10.91, 7.55, 37.23], [8.71, 1.0, 34.98], [11.6, 6.19, 35.32], [5.74, 1.06, 35.25], [4.35, 0.97, 33.06], [10.94, 4.85, 33.23], [10.9, 7.53, 33.36], [8.71, 6.23, 42.89], [7.29, 3.63, 43.15], [5.78, 6.23, 43.15], [4.35, 6.23, 41.17], [6.54, 2.33, 41.17], [6.53, 4.93, 41.17], [8.72, 6.23, 39.14], [7.27, 3.63, 39.2], [5.8, 6.23, 39.2], [4.35, 6.24, 37.25], [6.54, 2.33, 37.22], [6.54, 4.92, 37.26], [8.72, 6.28, 35.44], [7.3, 3.66, 35.28], [5.83, 6.2, 35.32], [4.36, 6.17, 33.41], [6.6, 2.34, 33.33], [6.5, 4.87, 33.24], [4.35, 3.63, 42.89], [2.93, 1.03, 43.15], [10.14, 3.63, 43.15], [8.72, 3.63, 41.17], [6.54, 7.53, 41.17], [2.17, 2.33, 41.17], [4.35, 3.63, 39.14], [2.91, 1.04, 39.2], [10.16, 3.63, 39.2], [8.72, 3.61, 37.25], [6.52, 7.56, 37.23], [2.17, 2.33, 37.22], [4.36, 3.65, 35.24], [2.96, 1.06, 35.25], [10.13, 3.66, 35.28], [8.71, 3.72, 33.27], [6.53, 7.53, 33.36], [2.07, 2.33, 33.33]], "relaxed_positions_A": [[8.53, 4.04, 7.25], [11.07, 5.72, 7.54], [5.71, 2.81, 8.36], [2.98, 2.74, 8.29], [4.35, 0.86, 8.48], [8.56, 6.33, 8.89], [10.09, 4.2, 9.11], [7.41, 4.17, 9.21], [6.66, 0.27, 8.71], [2.05, 0.23, 8.75], [8.73, 2.11, 9.34], [4.35, 7.6, 9.79], [11.73, 5.59, 10.12], [5.72, 5.62, 9.86], [4.37, 1.19, 10.74], [6.57, 2.95, 10.98], [2.19, 2.96, 10.93], [8.77, 4.74, 11.1], [1.37, 0.35, 11.69], [7.34, 0.35, 11.69], [4.36, 6.11, 12.04], [4.37, 3.78, 12.48], [5.72, 1.73, 12.74], [3.0, 1.73, 12.73], [6.54, 5.64, 12.69], [10.92, 5.65, 12.76], [8.72, 7.5, 12.99], [8.72, 5.17, 13.4], [7.37, 3.14, 13.68], [10.08, 3.14, 13.68], [4.36, 6.57, 14.36], [2.18, 0.51, 14.53], [6.54, 0.51, 14.53], [4.36, 2.24, 14.71], [10.08, 5.67, 15.39], [7.37, 5.67, 15.39], [8.72, 3.64, 15.67], [8.72, 1.31, 16.08], [5.73, 7.08, 16.34], [11.72, 7.08, 16.34], [2.18, 3.18, 16.34], [6.54, 3.18, 16.34], [4.36, 5.06, 16.61], [4.36, 2.73, 17.02], [3.01, 0.7, 17.29], [5.72, 0.7, 17.29], [8.72, 4.13, 17.98], [10.9, 5.86, 18.15], [6.54, 5.86, 18.15], [4.36, 7.59, 18.32], [5.72, 3.23, 19.0], [3.01, 3.23, 19.0], [4.36, 1.2, 19.28], [8.72, 6.67, 19.69], [10.09, 4.64, 19.96], [7.36, 4.64, 19.96], [6.54, 0.74, 19.96], [2.18, 0.74, 19.96], [8.72, 2.62, 20.22], [8.72, 0.29, 20.63], [11.73, 6.05, 20.91], [5.72, 6.05, 20.91], [4.36, 1.69, 21.59], [6.54, 3.42, 21.76], [2.18, 3.42, 21.76], [8.72, 5.15, 21.94], [1.35, 0.79, 22.62], [7.37, 0.79, 22.62], [4.36, 6.56, 22.9], [4.36, 4.23, 23.3], [5.73, 2.2, 23.57], [2.99, 2.2, 23.57], [6.54, 6.1, 23.57], [10.9, 6.1, 23.57], [4.36, 0.18, 23.84], [8.72, 5.64, 24.25], [7.37, 3.61, 24.52], [10.08, 3.61, 24.52], [4.36, 7.05, 25.21], [2.18, 0.98, 25.38], [6.54, 0.98, 25.38], [4.36, 2.71, 25.55], [10.08, 6.15, 26.23], [7.37, 6.15, 26.23], [8.72, 4.12, 26.51], [8.72, 1.79, 26.93], [5.73, 7.58, 27.21], [11.71, 7.58, 27.21], [2.2, 3.65, 27.16], [6.52, 3.65, 27.16], [4.36, 5.54, 27.5], [4.36, 3.2, 27.89], [2.98, 1.21, 28.26], [5.75, 1.2, 28.26], [8.72, 4.45, 28.78], [10.82, 6.3, 28.9], [6.62, 6.3, 28.9], [8.72, 0.28, 29.24], [5.8, 3.69, 29.87], [2.93, 3.69, 29.87], [4.37, 1.8, 30.27], [8.73, 7.25, 30.37], [9.96, 5.1, 30.7], [7.49, 5.11, 30.7], [6.47, 1.22, 31.18], [2.28, 1.21, 31.2], [8.75, 2.9, 31.06], [8.72, 0.57, 31.64], [11.73, 6.4, 31.41], [5.7, 6.39, 31.41], [4.36, 3.4, 32.28], [8.71, 6.15, 32.61], [8.71, 1.06, 42.94], [11.64, 6.26, 43.19], [5.77, 1.06, 43.2], [4.35, 1.06, 41.22], [10.89, 4.96, 41.22], [10.89, 7.56, 41.22], [8.71, 1.06, 39.19], [11.63, 6.26, 39.25], [5.79, 1.06, 39.25], [4.35, 1.08, 37.29], [10.89, 4.94, 37.3], [10.9, 7.57, 37.27], [8.71, 1.02, 35.03], [11.61, 6.21, 35.35], [5.74, 1.09, 35.29], [4.36, 1.02, 33.07], [10.94, 4.89, 33.24], [10.9, 7.56, 33.4], [8.71, 6.25, 42.94], [7.28, 3.66, 43.19], [5.77, 6.25, 43.2], [4.35, 6.26, 41.22], [6.53, 2.36, 41.22], [6.53, 4.96, 41.22], [8.71, 6.26, 39.19], [7.26, 3.66, 39.25], [5.79, 6.26, 39.25], [4.36, 6.25, 37.29], [6.54, 2.36, 37.26], [6.53, 4.94, 37.3], [8.72, 6.31, 35.43], [7.29, 3.68, 35.3], [5.83, 6.2, 35.35], [4.36, 6.18, 33.43], [6.62, 2.35, 33.35], [6.49, 4.88, 33.25], [4.35, 3.66, 42.94], [2.92, 1.06, 43.19], [10.13, 3.66, 43.2], [8.71, 3.66, 41.22], [6.53, 7.56, 41.22], [2.17, 2.36, 41.22], [4.35, 3.66, 39.19], [2.9, 1.06, 39.25], [10.16, 3.66, 39.25], [8.71, 3.66, 37.28], [6.53, 7.57, 37.26], [2.17, 2.37, 37.26], [4.35, 3.65, 35.26], [2.96, 1.08, 35.29], [10.13, 3.68, 35.31], [8.72, 3.77, 33.27], [6.54, 7.55, 33.4], [2.08, 2.35, 33.36]], "largest_force_eV_per_A": 0.019}, "notes_on_the_results": {"warnings": ["The slab of FeGa₃ carries a field, by which its levels are put 0.19 eV lower at the interface than in its middle. The values are less sure for that.", "Alone, the slab of FeGa₃ has states deep in its gap, as a face that isn't fully reconstructed does. Its bare levels, the dipole and the work may therefore be far from a real surface's, and so may the line-up where the crystals hardly bond.", "The joined cell has rearranged, moving an atom of Ga in FeGa₃ by 2.3 Å, and another search could end elsewhere."]}, "run_times": ["structure search with the learned potential PET-MAD and D3 (166 atoms): 329 s on 16 vCPUs (AMD EPYC).", "r²SCAN+rVV10 potentials and edges of a bulk crystal in our DFT code (16 atoms): 7 s on 16 vCPUs (AMD EPYC).", "HSE06 band edges of a bulk crystal in our DFT code (16 atoms): 9 s on 60 vCPUs (AMD EPYC).", "r²SCAN+rVV10 relaxation of a slab in our DFT code, 7 runs (54 to 166 atoms): 46 to 802 s each on 16 vCPUs (AMD EPYC, Intel Xeon).", "r²SCAN+rVV10 single point of a slab in our DFT code, 3 runs (166 atoms): 361 to 692 s each on 60 vCPUs (Intel Xeon).", "r²SCAN+rVV10 single point of a slab in our DFT code, 4 runs (54 to 112 atoms): 82 to 227 s each on 16 vCPUs (AMD EPYC, Intel Xeon)."]}